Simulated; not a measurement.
{"formula": "Zr(SO4)2·4H2O", "space_group": "Fddd", "property": "effective masses", "method": {"name": "r²SCAN+rVV10 without spin–orbit coupling or phonons, as the bare bands' conductivity masses, averaged over each edge's carriers at 300 K", "program": "The DFT code and BoltzTraP2 26.3.1"}, "notes": ["The layers lie in the ab plane.", "A carrier's mass is the harmonic mean over directions.", "The distance to the next band is the least at one k-point, among the states within 0.1 eV of the edge.", "Values are capped at 50 mₑ. A heavier mass is only rough, and the interpolation's noise can make it far too light.", "Coordinates of k are in the reciprocal axes of the conventional cell.", "The remaining notes are on the crystal's structure and ground state.", "The gap in r²SCAN+rVV10 is typically 20 to 30% too narrow, by our tests."], "caution": "Some of these results are doubtful; see the notes after them.", "structure": {"origin_choice": 2, "cell": {"a": 5.407, "b": 11.694, "c": 25.825}, "sites": [["Zr", "8a", 0.125, 0.125, 0.125], ["H", "32h", 0.064, 0.0036, 0.3079], ["H", "32h", 0.1174, 0.3553, 0.2746], ["S", "16g", 0.125, 0.125, 0.4314], ["O", "32h", 0.0958, 0.3192, 0.3089], ["O", "32h", 0.0965, 0.3569, 0.7133], ["O", "32h", 0.0966, 0.0238, 0.8528]], "relaxed_in": "r²SCAN+rVV10", "starting_structure": "a guess, made by putting other elements into another crystal's structure, and relaxing or resizing it with learned potentials"}, "values": {"electron_mass_mₑ": 6.9, "electron_masses_by_direction_mₑ": {"along a": 4.3, "along b": 5.0, "along c": "over 50"}, "electron_mass_within_layers_mₑ": 4.7, "electron_density_of_states_mass_mₑ": 8.5, "effective_density_of_conduction_states_at_300_K_per_cm3": 6.3e+20, "conduction_bottom_at": "zone-boundary point k = (0, 1, 0)", "distance_to_the_next_conduction_band_eV": 0.0, "hole_mass_mₑ": 6.5, "hole_masses_by_direction_mₑ": {"along c": 5.6, "along b": 6.6, "along a": 7.5}, "hole_mass_within_layers_mₑ": 7.0, "hole_density_of_states_mass_mₑ": 9.0, "effective_density_of_valence_states_at_300_K_per_cm3": 6.8e+20, "valence_top_at": "near k = (0.27, 1, 1)", "distance_to_the_next_valence_band_eV": 0.0}, "ground_state": {"method": "r²SCAN+rVV10", "program": "dft", "energy_above_hull_meV_per_atom": 0, "magnetic_order": "none"}, "notes_on_the_results": {"notes": ["Electrons, whose edge lies at the zone-boundary point k = (0, 1, 0): 4.35 mₑ along a, 5.04 along b and 110 along c, with a harmonic mean of 6.86. Within the layers the mass runs from 4.35 mₑ along a to 5.04 along b, with a harmonic mean of 4.67. Their density-of-states mass, with all bands and valleys, is 8.54 mₑ. Two bands meet at the edge, to within 5 meV."], "on_the_method": {"known_error": "We have no test on bands as narrow as its electrons' and holes', whose masses depend strongly on the functional, and whose real carriers often hop as small polarons."}}, "run_times": {"this_property": ["r²SCAN+rVV10 single point with band energies, 6 runs (46 atoms, 20 k-points): from 4 s (bands at 4 k-points) to 58 s (bands at 198 k-points) on 16 vCPUs, summing to 2.5 min.", "r²SCAN+rVV10 single point with band energies (46 atoms, 20 k-points, bands at 2 k-points): 17 s on 4 vCPUs (Intel Xeon).", "BoltzTraP2, band interpolation and Boltzmann transport (46 atoms, 12 bands, 329 irreducible k-points): 16 s on 4 vCPUs (AMD EPYC).", "Together these used 43 vCPU-minutes."]}}